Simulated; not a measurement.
{"formula": "Cu2CrTe4", "space_group": "I-42m", "property": "magnetic ground state among collinear orders", "method": {"name": "r²SCAN+rVV10", "program": "dft", "known_error": "On metals of V to Ni other than oxides and halides in our tests, it told rightly whether a magnet has a net moment or is an antiferromagnet in 82 of 96, made strong magnets' net moments 14% too large on average, and gave moments to 13 of 22 that have no magnetic order. Its competing phases and elements may have used one too. Put on one zero, their energies agreed within 0.13 meV per atom in nine of ten, but about one magnetic run in fifty ended in another state."}, "notes": ["The moments are spins alone, and a site's is that within a sphere whose radius is about 0.4 of its atom's shortest bond.", "The values with spin–orbit coupling rest on a further run, with no atom moved and the spins started along c. All the others leave it out.", "Plain r²SCAN's moments in the antiferromagnetic metals that we tested were about right where the measured ones are large, but 1 to 2 μB too high where those are about 2 μB or less. Plain r²SCAN also gives moments, small or large, to many metals that have no magnetic order."], "caution": "Some of these results are doubtful; see the notes after them.", "values": {"magnetic_order": "antiferromagnetic", "kind_of_order_is_decided_in_this_method": true, "net_moment_μB_per_formula_unit": 0.0, "site_moments_μB": {"Cu": [0.13, -0.13, 0.0], "Cr": [2.32, -2.32], "Te": [0.14, -0.14]}, "with_spin_orbit": {"sizes_of_spin_moments_μB": {"Cr": 2.34, "Te": 0.14}}, "without_it_on_the_same_k_points": {"sizes_of_spin_moments_μB": {"Cr": 2.3, "Te": 0.14}}, "list_of_orders": [{"order": "the ground state's order (spins opposed in half of the Cr–Cr pairs at 5.64 Å and half at 7.04 Å)", "energy_meV_per_magnetic_atom": -139}, {"order": "spins opposed in all of the Cr–Cr pairs at 5.64 Å and half at 7.04 Å", "energy_meV_per_magnetic_atom": -123}, {"order": "spins opposed in none of the Cr–Cr pairs at 5.64 Å and all at 7.04 Å", "energy_meV_per_magnetic_atom": -87}, {"order": "parallel spins on Cr (1.7 μB on Cr)", "energy_meV_per_magnetic_atom": 0}]}, "structure": {"cell": {"a": 5.635, "c": 11.615}, "sites": [["Cu", "4c", 0, 0.5, 0], ["Cr", "2a", 0, 0, 0], ["Te", "8i", 0.2507, 0.2507, 0.1353]], "relaxed_in": "r²SCAN+rVV10", "starting_structure": "a guess, made by putting other elements into a structure that a learned potential had relaxed, and scaling its cell"}, "ground_state": {"method": "r²SCAN+rVV10", "program": "dft", "energy_above_hull_meV_per_atom": 193}, "notes_on_the_results": {"notes": ["By their coarse meshes of k-points, the list's energies can be several meV off.", "Spins are opposed in half of the Cr–Cr pairs at 5.64 Å and in half at 7.04 Å. The spins form alternating (101) layers, 5.1 Å apart.", "This is the lowest state found from 17 collinear starts. The list's distances and energies, per Cr, are from rougher runs with fewer k-points, on one structure close to the final one. With the two compared states relaxed and with the full k-points, this state lies 99 meV per Cr below the state whose large Cr spins are parallel.", "In its magnetic order, a distortion strains the crystal by up to 1.6% and shifts atoms by up to 0.02 Å, which is averaged out in the structure that is given."]}}